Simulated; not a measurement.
{"material": "P6₃/mmc Hf₂S(0001) on P-3c1 Mg₄Nb₂O₉(0001)", "family": "metals on semiconductors and insulators", "design": {"substrate": "Mg4Nb2O9", "film": "Hf2S", "fit": 1}, "method": "One abrupt interface between two stoichiometric slabs in vacuum, at 0 K, with the film strained to the substrate. Indices are on the axes of each space group's standard setting. Each crystal was relaxed beforehand in r²SCAN+rVV10 in VASP. The learned potential PET-MAD ranked its faces and endings, and with D3 chose the arrangement, and but for magnetic metals and some other magnets set the film's thinning and inner displacements and each slab's far face, which DFT holds as they are. r²SCAN+rVV10 in our DFT code (PAW, 480 eV, dipole correction) relaxed up to 6 Å on each side of the interface, and the same atoms of each slab alone, for up to three pairs of endings. The values are those of the pair with the highest work of separation less the cost of its two cuts, which is the potential's less what the bare slabs gain in DFT. Band edges are those of the unstrained bulk crystals in HSE06, plus any spin–orbit shift from r²SCAN in VASP, lined up by the atoms' potentials in each slab's middle, and followed to the interface along any field there.", "check_against_measurements": {"summary": "The barriers were compared with published measurements on 249 pairs, whatever face was measured and with a pair's two barriers related by its measured gap, and were 0.45 eV off for electrons and 0.53 for holes (root mean square), with the largest misses on wide gaps. Their differences between two substrates under one metal beat predicting none, though for electrons only narrowly without the gaps of over 5 eV, but those between two metals on one substrate didn't: they were 0.44 eV off against 0.38, though 70% of those measured at 0.2 eV or more had the right sign. The works were compared with those of 62 pairs, mostly from liquid drops on ceramics or glass and then raised by 28% (the median by which the solid metals' calculated surface energies exceed their liquids' measured surface tensions), and were 0.76 J/m² too high on average, most of all on nitrides, SiC and diamond, and their differences were worse than predicting none (1.04 against 0.54 J/m²). The dipole is unchecked. Where two metals' barriers were calculated to differ by 0.65 eV or more, the measured difference was typically a third of that, so a ranking of metals is the calculation's, and may not hold in real contacts. The 25 electron barriers that were calculated at 0.6 eV or less, with 1.5 eV or more for holes, were 0.5 eV too low on average. About a fifth of the library was added after this comparison: most of its magnets, ordered alloys and semimetals, every crystal of over 24 atoms, and those with Pr, Nd or a noble gas. Eleven electron barriers with those metals, seven of them Cr's, were then 0.77 eV off, or 0.43 without Cr on BN, which was 2.2 eV too low. Three more were stopped unfinished.", "properties": {"electron barrier": {"bar": "missed, with an error in a change of substrate of 0.63 eV, against a bar of 0.40 and 1.31 for predicting no change", "least_change_taken_as_resolved": "0.65 eV"}, "hole barrier": {"bar": "missed, with an error in a change of substrate of 0.80 eV, against a bar of 0.40 and 1.71 for predicting no change", "least_change_taken_as_resolved": "0.8 eV"}}, "failed": {"a barrier's change between two metals on one substrate": "an error of 0.44 eV, against a bar of 0.40 and 0.38 for predicting no change", "work of separation": "an error in a change of 1.04 J/m², against a bar of 0.45 and 0.54 for predicting no change"}}, "known_limit": "Against measurements of liquid metals on crystals with a gap, this method's works of separation did worse than predicting no change. They are those of ideal, clean faces, and can be many times the measured ones, above all on diamond, SiC and nitrides.", "warnings": ["Only those faces of Mg₄Nb₂O₉ that have small cells were tried, so it may have one of lower energy.", "Nothing tests how far the two crystals would react in time, or whether this interface could be grown. Other faces, endings or oxygen contents can give very different values."], "caution": "Some of these results are doubtful; see the notes after them.", "substrate": {"formula": "Mg4Nb2O9", "space_group": "P-3c1", "lattice_lengths_A": [5.138, 5.138, 13.939], "face": "(0001)", "cells_in_the_ending": 1, "outer_planes_before_relaxing": "Mg, O₃ at 0.9 Å, Nb at 1.7 Å, Mg at 2.4 Å", "on_the_relaxed_bare_face": "each element's outermost atom lies at a depth of 0.0 Å for Mg, 0.3 Å for O and 1.1 Å for Nb", "hse06_gap_eV": 5.25, "r2scan_rvv10_gap_without_spin_orbit_coupling_eV": 4.14, "spin_orbit_coupling_included": true, "bare_ionisation_energy_eV": 6.45, "bare_electron_affinity_eV": 1.21}, "film": {"formula": "Hf2S", "space_group": "P6_3/mmc", "lattice_lengths_A": [3.366, 3.366, 11.71], "face": "(0001)", "cells_in_the_ending": 1, "outer_planes_before_relaxing": "Hf, Hf at 2.3 Å", "on_the_relaxed_bare_face": "each element's outermost atom lies at a depth of 0.0 Å for Hf and 4.1 Å for S", "note": "The lattice lengths are the unstrained crystal's, and the bare levels the strained film's.", "bare_work_function_eV": 4.49}, "fit": "7 cells of Hf₂S(0001) on 3 of Mg₄Nb₂O₉(0001), with [41-50] along [1-100], in 68.6 Å² and 177 atoms; the film is strained by −0.1% and −0.1% in the plane and −0.1% along its normal", "values": {"electron_barrier_eV": 0.81, "hole_barrier_eV": 4.43, "work_of_separation_J_per_m2": 2.63, "shortest_distance_across_A": 2.12, "interface_dipole_eV": 2.47}, "standard_errors": {}, "definitions": {"electron_barrier_eV": "The substrate's conduction edge less the Fermi level.", "hole_barrier_eV": "The Fermi level less the substrate's valence edge.", "work_of_separation_J_per_m2": "The energy to part the interface into two relaxed slabs, with the film still strained.", "shortest_distance_across_A": "The shortest distance between an atom of the substrate and one of the film.", "interface_dipole_eV": "How far joining raises the film's levels against the substrate's, from where a common vacuum level puts them."}, "search": ["the learned potential PET-MAD, with D3's dispersion, relaxed 64 placings of 2 pairs of endings, and has a work of separation of 2.50 J/m² for this one", "Mg₄Nb₂O₉ ends, before relaxing and in one cell of its face, in Mg, O₃ at 0.9 Å, Nb at 1.7 Å, Mg at 2.4 Å", "Hf₂S ends, before relaxing and in one cell of its face, in Hf, Hf at 2.3 Å"], "other_endings": [], "bonding": "shortest distance across 2.12 Å (Hf–O, the film's atom first); contacts within 1.17 times their covalent radii and 0.7 Å of both atoms' shortest: Hf–O 26.2 per nm² at 2.12–2.42 Å, Hf–Nb 1.5 per nm² at 2.90 Å", "structure": {"cell_A": [[0.0, 8.899, 0.0], [-7.707, -4.449, 0.0], [0.0, 0.0, 44.8]], "symbols": "Mg O O O Nb Mg O O O Mg Nb O O O Mg Mg O O O Nb Mg O O O Mg Nb O O O Mg Mg O O O Nb Mg O O O Mg Nb O O O Mg Mg O O O Nb Mg O O O Mg Nb O O O Mg Mg O O O Nb Mg O O O Mg Nb O O O Mg Mg O O O Nb Mg O O O Mg Nb O O O Mg Mg O O O Nb Mg O O O Mg Nb O O O Mg Mg O O O Nb Mg O O O Mg Nb O O O Mg Mg O O O Nb Mg O O O Mg Nb O O O Mg S Hf Hf S Hf Hf S Hf Hf S Hf Hf S Hf Hf S Hf Hf S Hf Hf S Hf Hf S Hf Hf S Hf Hf S Hf Hf S Hf Hf S Hf Hf S Hf Hf", "substrate_atoms": 135, "positions_from_the_learned_potential_A": [[-5.14, 2.96, 7.15], [-0.95, 1.39, 7.5], [-3.46, 0.13, 7.5], [-3.3, 2.92, 7.5], [-5.14, -0.0, 8.31], [-2.57, 1.48, 8.89], [-6.95, 3.15, 9.82], [-4.39, 1.3, 9.81], [-1.51, -0.01, 9.81], [-5.14, 2.97, 10.68], [-5.14, -0.0, 11.32], [-3.54, 3.03, 12.13], [-5.99, 4.32, 12.13], [-5.88, 1.55, 12.13], [-2.57, 1.48, 13.08], [-5.14, 2.97, 13.54], [-4.17, 1.42, 14.49], [-1.72, 0.13, 14.49], [-1.82, 2.9, 14.49], [-5.14, -0.0, 15.29], [-2.57, 1.48, 15.98], [-5.88, 1.29, 16.8], [-3.31, 3.16, 16.8], [-3.65, -0.0, 16.8], [-5.14, 2.97, 17.61], [-5.14, -0.0, 18.3], [-6.74, 3.03, 19.1], [-4.28, 4.32, 19.1], [-4.39, 1.55, 19.1], [-2.57, 1.48, 20.05], [-5.14, 2.97, 20.51], [-0.97, 1.42, 21.46], [-3.42, 0.13, 21.46], [-3.32, 2.9, 21.46], [-5.14, -0.0, 22.33], [-2.57, 1.52, 22.65], [-7.0, 2.91, 23.77], [-4.21, 1.33, 23.86], [-1.69, 0.17, 23.77], [-5.18, 2.93, 24.55], [-5.14, 0.0, 25.4], [-3.2, 2.6, 26.61], [-6.01, 4.29, 26.16], [-5.99, 1.69, 25.96], [-2.48, 1.5, 25.14], [-0.0, 2.96, 7.15], [-3.52, 5.84, 7.5], [-6.03, 4.58, 7.5], [-5.87, -1.52, 7.5], [-0.0, 8.9, 8.31], [-5.14, 5.93, 8.89], [-1.81, 3.15, 9.82], [-6.96, -3.14, 9.81], [-4.07, 4.44, 9.81], [-0.0, 2.97, 10.68], [-7.71, 4.45, 11.32], [-6.11, -1.42, 12.13], [-0.85, 4.32, 12.13], [-0.75, 1.55, 12.13], [-5.14, -2.97, 13.08], [-0.0, 2.97, 13.54], [-6.74, -3.03, 14.49], [-4.28, 4.58, 14.49], [-4.39, -1.55, 14.49], [0.0, 0.0, 15.29], [-5.14, -2.97, 15.98], [-0.75, 1.29, 16.8], [-5.88, -1.29, 16.8], [-6.22, 4.45, 16.8], [-0.0, 2.97, 17.61], [0.0, 0.0, 18.3], [-1.6, 3.03, 19.1], [-6.85, -0.13, 19.1], [-6.96, -2.9, 19.1], [-5.14, -2.97, 20.05], [-0.0, 2.97, 20.51], [-3.54, 5.87, 21.46], [-5.99, 4.58, 21.46], [-5.88, -1.55, 21.46], [-7.71, 4.45, 22.34], [-5.11, 5.92, 22.65], [-1.86, 3.04, 23.91], [-6.72, -3.06, 23.77], [-4.15, 4.54, 23.91], [-7.65, -1.5, 24.54], [-7.71, -4.45, 25.01], [-6.17, -1.58, 25.96], [-0.65, 4.83, 26.61], [-0.71, 1.56, 26.15], [-5.16, 5.85, 25.14], [-2.57, 7.41, 7.15], [-6.09, 1.39, 7.5], [-0.89, 4.58, 7.5], [-0.73, 7.37, 7.5], [-2.57, 4.45, 8.31], [-0.0, 5.93, 8.89], [-4.38, -1.3, 9.82], [-1.83, 5.75, 9.81], [-6.64, -0.01, 9.81], [-2.57, -1.48, 10.68], [-2.57, 4.45, 11.32], [-0.97, 7.48, 12.13], [-3.42, -0.13, 12.13], [-3.32, 6.0, 12.13], [-7.71, 1.48, 13.08], [-2.57, 7.42, 13.54], [-1.6, 5.87, 14.49], [-6.85, 0.13, 14.49], [-6.96, 2.9, 14.49], [-2.57, 4.45, 15.29], [-7.71, 1.48, 15.98], [-3.31, 5.74, 16.8], [-0.75, 7.61, 16.8], [-1.08, 4.45, 16.8], [-2.57, 7.42, 17.61], [-2.57, 4.45, 18.3], [-4.17, -1.42, 19.1], [-1.72, -0.13, 19.1], [-1.82, 6.0, 19.1], [-7.71, 1.48, 20.05], [-2.57, 7.42, 20.51], [-6.11, 1.42, 21.46], [-0.85, 4.58, 21.46], [-0.75, 7.35, 21.46], [-2.57, 4.45, 22.38], [-0.02, 5.91, 22.65], [-4.45, -1.46, 23.85], [-1.7, 5.78, 23.92], [-6.75, 0.14, 23.86], [-2.58, -1.42, 24.53], [-2.57, 4.45, 25.51], [-0.99, 7.51, 26.16], [-3.25, -0.11, 25.95], [-3.87, 5.91, 26.62], [-0.06, 6.0, 25.14], [-4.04, 5.71, 37.65], [-2.2, 6.35, 36.11], [-2.57, 4.45, 33.7], [-4.03, 5.71, 31.93], [-2.57, 4.45, 30.17], [-2.06, 6.28, 27.72], [-2.94, 2.53, 37.65], [-1.1, 3.17, 36.11], [-1.47, 1.27, 33.7], [-2.94, 2.54, 31.93], [-1.5, 1.26, 30.17], [-1.25, 3.09, 27.72], [-0.73, 5.08, 37.65], [-6.61, 1.26, 36.11], [-6.98, -0.64, 33.7], [-0.74, 5.07, 31.93], [-6.99, -0.7, 30.2], [-6.61, 1.07, 27.9], [-1.83, -0.65, 37.65], [-0.0, 8.89, 36.11], [-0.37, 6.99, 33.7], [-1.82, -0.64, 31.94], [-0.35, 6.97, 30.17], [-0.0, 0.01, 27.76], [-7.34, -2.55, 37.65], [-5.51, -1.91, 36.11], [-5.87, 5.08, 33.7], [-7.35, -2.56, 31.94], [-5.87, 5.11, 30.17], [-5.34, -1.81, 27.9], [-5.14, -0.01, 37.65], [-3.3, 0.63, 36.11], [-3.67, -1.27, 33.7], [-5.14, -0.01, 31.92], [-3.61, -1.26, 30.2], [-3.48, 0.73, 27.9], [-6.24, 3.17, 37.65], [-4.4, 3.81, 36.11], [-4.77, 1.9, 33.7], [-6.25, 3.19, 31.94], [-4.82, 1.95, 30.2], [-4.41, 3.97, 27.72]], "relaxed_positions_A": [[-5.14, 2.96, 7.15], [-0.95, 1.39, 7.5], [-3.46, 0.13, 7.5], [-3.3, 2.92, 7.5], [-5.14, -0.0, 8.31], [-2.57, 1.48, 8.89], [-6.95, 3.15, 9.82], [-4.39, 1.3, 9.81], [-1.51, -0.01, 9.81], [-5.14, 2.97, 10.68], [-5.14, -0.0, 11.32], [-3.54, 3.03, 12.13], [-5.99, 4.32, 12.13], [-5.88, 1.55, 12.13], [-2.57, 1.48, 13.08], [-5.14, 2.97, 13.54], [-4.17, 1.42, 14.49], [-1.72, 0.13, 14.49], [-1.82, 2.9, 14.49], [-5.14, 0.0, 15.29], [-2.57, 1.48, 15.98], [-5.88, 1.29, 16.8], [-3.31, 3.16, 16.8], [-3.65, 0.0, 16.8], [-5.14, 2.97, 17.61], [-5.14, 0.0, 18.3], [-6.74, 3.03, 19.1], [-4.28, 4.32, 19.1], [-4.39, 1.55, 19.1], [-2.57, 1.48, 20.05], [-5.14, 2.97, 20.51], [-0.97, 1.42, 21.46], [-3.42, 0.13, 21.46], [-3.32, 2.9, 21.46], [-5.14, -0.0, 22.36], [-2.57, 1.51, 22.65], [-6.99, 2.9, 23.82], [-4.16, 1.45, 23.88], [-1.7, 0.15, 23.82], [-5.16, 2.97, 24.65], [-5.14, -0.0, 25.03], [-3.17, 2.56, 26.69], [-6.03, 4.29, 26.14], [-5.93, 1.59, 26.0], [-2.51, 1.51, 25.18], [-0.0, 2.96, 7.15], [-3.52, 5.84, 7.5], [-6.03, 4.58, 7.5], [-5.87, -1.52, 7.5], [-0.0, 8.9, 8.31], [-5.14, 5.93, 8.89], [-1.81, 3.15, 9.82], [-6.96, -3.14, 9.81], [-4.07, 4.44, 9.81], [-0.0, 2.97, 10.68], [-7.71, 4.45, 11.32], [-6.11, -1.42, 12.13], [-0.85, 4.32, 12.13], [-0.75, 1.55, 12.13], [-5.14, -2.97, 13.08], [0.0, 2.97, 13.54], [-6.74, -3.03, 14.49], [-4.28, 4.58, 14.49], [-4.39, -1.55, 14.49], [0.0, 0.0, 15.29], [-5.14, -2.97, 15.98], [-0.75, 1.29, 16.8], [-5.88, -1.29, 16.8], [-6.22, 4.45, 16.8], [0.0, 2.97, 17.61], [0.0, 0.0, 18.3], [-1.6, 3.03, 19.1], [-6.85, -0.13, 19.1], [-6.96, -2.9, 19.1], [-5.14, -2.97, 20.05], [0.0, 2.97, 20.51], [-3.54, 5.87, 21.46], [-5.99, 4.58, 21.46], [-5.88, -1.55, 21.46], [-7.71, 4.45, 22.34], [-5.11, 5.92, 22.65], [-1.86, 3.06, 23.94], [-6.72, -3.06, 23.82], [-4.13, 4.53, 23.94], [-7.7, -1.51, 24.64], [-7.71, -4.45, 24.96], [-6.12, -1.48, 26.0], [-0.64, 4.87, 26.69], [-0.7, 1.54, 26.14], [-5.15, 5.87, 25.18], [-2.57, 7.41, 7.15], [-6.09, 1.39, 7.5], [-0.89, 4.58, 7.5], [-0.73, 7.37, 7.5], [-2.57, 4.45, 8.31], [-0.0, 5.93, 8.89], [-4.38, -1.3, 9.82], [-1.83, 5.75, 9.81], [-6.64, -0.01, 9.81], [-2.57, -1.48, 10.68], [-2.57, 4.45, 11.32], [-0.97, 7.48, 12.13], [-3.42, -0.13, 12.13], [-3.32, 6.0, 12.13], [-7.71, 1.48, 13.08], [-2.57, 7.42, 13.54], [-1.6, 5.87, 14.49], [-6.85, 0.13, 14.49], [-6.96, 2.9, 14.49], [-2.57, 4.45, 15.29], [-7.71, 1.48, 15.98], [-3.31, 5.74, 16.8], [-0.75, 7.61, 16.8], [-1.08, 4.45, 16.8], [-2.57, 7.42, 17.61], [-2.57, 4.45, 18.3], [-4.17, -1.42, 19.1], [-1.72, -0.13, 19.1], [-1.82, 6.0, 19.1], [-7.71, 1.48, 20.05], [-2.57, 7.42, 20.51], [-6.11, 1.42, 21.46], [-0.85, 4.58, 21.46], [-0.75, 7.35, 21.46], [-2.57, 4.45, 22.39], [-0.03, 5.91, 22.65], [-4.37, -1.57, 23.87], [-1.72, 5.76, 23.93], [-6.88, 0.12, 23.87], [-2.55, -1.47, 24.64], [-2.57, 4.45, 25.58], [-0.98, 7.52, 26.14], [-3.36, -0.12, 26.0], [-3.91, 5.9, 26.69], [-0.05, 5.97, 25.18], [-4.04, 5.71, 37.68], [-2.21, 6.35, 36.15], [-2.57, 4.44, 33.74], [-4.03, 5.71, 31.97], [-2.57, 4.45, 30.24], [-2.06, 6.32, 27.74], [-2.94, 2.53, 37.68], [-1.1, 3.17, 36.15], [-1.47, 1.27, 33.74], [-2.95, 2.55, 31.97], [-1.48, 1.27, 30.24], [-1.21, 3.07, 27.75], [-0.74, 5.07, 37.68], [-6.61, 1.26, 36.15], [-6.98, -0.64, 33.74], [-0.75, 5.07, 31.98], [-6.99, -0.69, 30.25], [-6.67, 1.1, 27.92], [-1.84, -0.65, 37.68], [-0.0, 8.89, 36.15], [-0.37, 6.99, 33.74], [-1.83, -0.65, 32.0], [-0.37, 6.98, 30.24], [-0.01, -0.01, 27.87], [-7.34, -2.56, 37.68], [-5.51, -1.92, 36.15], [-5.88, 5.08, 33.74], [-7.36, -2.55, 31.99], [-5.87, 5.08, 30.24], [-5.34, -1.88, 27.93], [-5.14, -0.01, 37.68], [-3.31, 0.63, 36.15], [-3.67, -1.28, 33.74], [-5.14, -0.01, 31.98], [-3.61, -1.26, 30.25], [-3.42, 0.77, 27.92], [-6.24, 3.17, 37.68], [-4.41, 3.8, 36.15], [-4.78, 1.9, 33.74], [-6.25, 3.18, 32.0], [-4.81, 1.94, 30.25], [-4.46, 3.95, 27.75]], "largest_force_eV_per_A": 0.07}, "notes_on_the_results": {"warnings": ["The joined cell has rearranged, moving an atom of Mg in Mg₄Nb₂O₉ by 1.8 Å, and another search could end elsewhere."]}, "run_times": ["structure search with the learned potential PET-MAD and D3 (177 atoms): 559 s on 16 vCPUs (Intel Xeon).", "r²SCAN+rVV10 potentials and edges of a bulk crystal in our DFT code (30 atoms): 8 s on 16 vCPUs (AMD EPYC).", "HSE06 band edges of a bulk crystal in our DFT code (30 atoms): 11 s on 60 vCPUs (AMD EPYC).", "r²SCAN+rVV10 relaxation of a slab in our DFT code, 3 runs (42 to 177 atoms): 43 to 1,121 s each on 16 vCPUs (Intel Xeon).", "r²SCAN+rVV10 single point of a slab in our DFT code, 3 runs (42 to 177 atoms): 19 to 511 s each on 16 vCPUs (Intel Xeon)."]}